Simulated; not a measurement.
{"material": "Pnma Sb₂Se₃(101) on Fm-3m MnS(100)", "family": "junctions of semiconductors and insulators", "design": {"substrate": "MnS", "film": "Sb2Se3", "fit": 1}, "method": "One abrupt interface between two stoichiometric slabs in vacuum, at 0 K, with the film strained to the substrate. Indices are on the axes of each space group's standard setting. Each crystal was relaxed beforehand in r²SCAN+rVV10 in VASP. The learned potential PET-MAD ranked its faces and endings, and with D3 chose the arrangement, and but for magnetic metals and some other magnets set the film's thinning and inner displacements and each slab's far face, which DFT holds as they are. r²SCAN+rVV10 in our DFT code (PAW, 480 eV, dipole correction) relaxed up to 6 Å on each side of the interface, and the same atoms of each slab alone, for up to three pairs of endings. The values are those of the pair with the highest work of separation less the cost of its two cuts, which is the potential's less what the bare slabs gain in DFT. Band edges are those of the unstrained bulk crystals in HSE06, plus any spin–orbit shift from r²SCAN in VASP, lined up by the atoms' potentials in each slab's middle, and followed to the interface along any field there.", "check_against_measurements": {"summary": "The valence offsets were compared with published measurements on 103 pairs, whatever face was measured, and the conduction offsets on 40, many of them derived from measured gaps. They were 0.91 and 0.93 eV off (root mean square). Half of the valence offsets were within 0.38 eV, but 19 missed by over 1 eV, and the worst by 3.9 eV. Sorted afterwards, those with a face that is said to be made neutral by a partly filled plane, or with a warning of a field, did no better than predicting no change, and those with a gap of over 6 eV were about 1.2 eV off. The work and the dipole are unchecked. About a fifth of the library was added after this comparison: most of its magnets, ordered alloys and semimetals, every crystal of over 24 atoms, and those with Pr, Nd or a noble gas.", "properties": {"valence offset": {"bar": "missed, with a mean error in a change of 0.92 eV, against a bar of 0.35 and 1.76 for predicting no change", "least_change_taken_as_resolved": "0.95 eV"}, "conduction offset": {"bar": "missed, with a mean error in a change of 0.70 eV, against a bar of 0.35 and 1.42 for predicting no change", "least_change_taken_as_resolved": "0.95 eV"}}}, "known_limit": "Our DFT code often warns that a k-mesh, which is shifted off Γ, lacks the crystal's symmetry. For 107 bulk crystals with that warning, the HSE06 gaps were within 0.1 eV of VASP's. Its effect on the slabs is untested.", "warnings": ["HSE06 can miss a magnet's gap by over 1 eV. It makes those of iron(III)'s and chromium(III)'s oxides too wide, and those of manganese(II)'s compounds too narrow.", "Nothing tests how far the two crystals would react in time, or whether this interface could be grown. Other faces, endings or oxygen contents can give very different values."], "caution": "Some of these results are doubtful; see the notes after them.", "substrate": {"formula": "MnS", "space_group": "Fm-3m", "lattice_lengths_A": [5.145, 5.145, 5.145], "face": "(100)", "cells_in_the_ending": 1, "outer_planes_before_relaxing": "Mn₂S₂, Mn₂S₂ at 2.6 Å", "on_the_relaxed_bare_face": "each element's outermost atom lies at a depth of 0.0 Å for S and 0.2 Å for Mn", "space_group_note": "The group is that without the spins. The cell was relaxed in a magnetic order of lower symmetry.", "hse06_gap_eV": 2.82, "r2scan_rvv10_gap_without_spin_orbit_coupling_eV": 1.64, "spin_orbit_coupling_included": false, "bare_ionisation_energy_eV": 5.33, "bare_electron_affinity_eV": 2.51}, "film": {"formula": "Sb2Se3", "space_group": "Pnma", "lattice_lengths_A": [11.993, 3.991, 11.636], "face": "(101)", "cells_in_the_ending": 1, "outer_planes_before_relaxing": "Se, Se at 1.4 Å, Sb at 1.8 Å, SbSe at 2.2 Å", "on_the_relaxed_bare_face": "each element's outermost atom lies at a depth of 0.0 Å for Se and 1.6 Å for Sb", "note": "The lattice lengths are the unstrained crystal's, and the bare levels the strained film's.", "hse06_gap_eV": 1.34, "r2scan_rvv10_gap_without_spin_orbit_coupling_eV": 1.12, "spin_orbit_coupling_included": true, "bare_ionisation_energy_eV": 5.89, "bare_electron_affinity_eV": 4.55}, "fit": "2 cells of Sb₂Se₃(101) on 5 of MnS(100), with [010] along [01-3], in 132.4 Å² and 260 atoms; the film is strained by +1.8% and −2.5% in the plane and +0.1% along its normal", "values": {"valence_offset_eV": -0.82, "conduction_offset_eV": -2.3, "work_of_separation_J_per_m2": 0.31, "shortest_distance_across_A": 2.8, "interface_dipole_eV": -0.26, "alignment": "staggered (type II), with the lower conduction edge in Sb₂Se₃ and the higher valence edge in MnS"}, "standard_errors": {"valence_offset_eV": 0.2, "conduction_offset_eV": 0.2, "interface_dipole_eV": 0.2}, "definitions": {"valence_offset_eV": "The film's valence edge less the substrate's.", "conduction_offset_eV": "The film's conduction edge less the substrate's.", "work_of_separation_J_per_m2": "The energy to part the interface into two relaxed slabs, with the film still strained.", "shortest_distance_across_A": "The shortest distance between an atom of the substrate and one of the film.", "interface_dipole_eV": "How far joining raises the film's levels against the substrate's, from where a common vacuum level puts them.", "standard_errors": "Rough allowances for tied endings, a field in a slab, charge in r²SCAN's bands or a semimetal's gap on the k-mesh. They aren't statistical, and leave out the method's own error."}, "search": ["the learned potential PET-MAD, with D3's dispersion, relaxed 32 placings, and has a work of separation of 0.29 J/m² for this one", "MnS ends, before relaxing and in one cell of its face, in Mn₂S₂, Mn₂S₂ at 2.6 Å", "Sb₂Se₃ ends, before relaxing and in one cell of its face, in Se, Se at 1.4 Å, Sb at 1.8 Å, SbSe at 2.2 Å", "the potential has no spin, and was given Mg in place of Mn"], "other_endings": [], "bonding": "shortest distance across 2.80 Å (Se–Mn, the film's atom first); contacts within 1.17 times their covalent radii and 0.7 Å of both atoms' shortest: Se–Mn 1.5 per nm² at 2.80–2.81 Å", "magnetism": ["bulk MnS is antiferromagnetic, with 4.3 µB on Mn, which came lowest from 3 collinear starts in VASP's r²SCAN before it was relaxed, by 76 meV for each magnetic atom; longer and non-collinear orders weren't tried, and the real crystal's may differ", "in our DFT code's spheres, which differ from VASP's, its magnetic atoms nearest the interface have 4.2 to 4.3 µB on Mn, against 4.3 µB on Mn at the bare face; inside the slab they have 4.3 µB on Mn", "MnS's cells are counted as magnetic ones, and its slab's moments needn't cancel", "with spins started as in the bulk, the joined cell has 0.0 µB, and its parts 0.0"], "moments_of_the_structures_atoms_bohr_magnetons": [4.29, 0.03, -4.29, -0.03, 4.3, -0.01, -4.3, 0.01, 4.29, 0.0, -4.29, -0.0, 4.28, -0.0, -4.28, 0.0, 4.29, -0.0, -4.29, 0.0, 4.26, 0.0, -4.28, -0.0, 4.24, -0.02, -4.3, 0.02, 4.29, 0.03, -4.29, -0.03, 4.3, -0.01, -4.3, 0.01, 4.29, 0.0, -4.29, -0.0, 4.28, -0.0, -4.28, 0.0, 4.28, -0.0, -4.27, -0.0, 4.29, 0.01, -4.28, -0.01, 4.23, -0.02, -4.24, 0.02, 4.29, 0.03, -4.29, -0.03, 4.3, -0.01, -4.3, 0.01, 4.29, 0.0, -4.29, -0.0, 4.28, 0.0, -4.28, 0.0, 4.28, -0.0, -4.28, 0.0, 4.28, 0.01, -4.28, -0.01, 4.25, -0.02, -4.22, 0.02, 4.29, 0.03, -4.29, -0.03, 4.3, -0.01, -4.3, 0.01, 4.29, 0.0, -4.29, -0.0, 4.28, 0.0, -4.28, 0.0, 4.29, -0.0, -4.29, 0.0, 4.28, 0.01, -4.25, -0.01, 4.3, -0.02, -4.3, 0.02, 4.29, 0.03, -4.29, -0.03, 4.3, -0.01, -4.3, 0.01, 4.29, 0.0, -4.29, -0.0, 4.29, 0.0, -4.28, -0.0, 4.29, -0.0, -4.29, 0.0, 4.28, 0.01, -4.28, -0.01, 4.28, -0.02, -4.27, 0.02, -0.0, -0.0, 0.0, -0.0, 0.0, 0.0, -0.0, 0.0, -0.0, -0.0, -0.0, -0.0, -0.0, -0.0, 0.0, -0.0, -0.0, 0.0, -0.0, -0.0, -0.0, -0.0, 0.0, -0.0, -0.0, -0.0, -0.0, 0.0, -0.0, 0.0, 0.0, -0.0, -0.0, -0.0, -0.0, 0.0, 0.0, -0.0, -0.0, -0.0, -0.0, -0.0, -0.0, -0.0, 0.0, -0.0, 0.0, 0.0, -0.0, -0.0, -0.0, -0.0, 0.0, -0.0, 0.0, 0.0, 0.0, -0.0, 0.0, 0.0, -0.0, -0.0, 0.0, -0.0, 0.0, 0.0, 0.0, -0.0, 0.0, -0.0, -0.0, 0.0, 0.0, -0.0, -0.0, 0.0, -0.0, 0.0, -0.0, -0.0, -0.0, -0.0, -0.0, 0.0, -0.0, 0.0, -0.0, 0.0, -0.0, -0.0, -0.0, -0.0, -0.0, 0.0, 0.0, -0.0, 0.0, -0.0, -0.0, -0.0, -0.0, -0.0, -0.0, -0.0, 0.0, -0.0, -0.0, -0.0, 0.0, -0.0, -0.0, 0.0, -0.0, -0.0, -0.0, -0.0, 0.0, 0.0, 0.0, 0.0], "structure": {"cell_A": [[3.646, 7.261, 0.0], [-14.584, 7.261, 0.0], [0.0, 0.0, 57.6]], "symbols": "Mn S Mn S Mn S Mn S Mn S Mn S Mn S Mn S Mn S Mn S Mn S Mn S Mn S Mn S Mn S Mn S Mn S Mn S Mn S Mn S Mn S Mn S Mn S Mn S Mn S Mn S Mn S Mn S Mn S Mn S Mn S Mn S Mn S Mn S Mn S Mn S Mn S Mn S Mn S Mn S Mn S Mn S Mn S Mn S Mn S Mn S Mn S Mn S Mn S Mn S Mn S Mn S Mn S Mn S Mn S Mn S Mn S Mn S Mn S Mn S Mn S Mn S Mn S Mn S Mn S Mn S Mn S Mn S Mn S Mn S Se Se Sb Se Sb Sb Se Sb Se Se Se Se Sb Se Sb Sb Se Sb Se Se Se Se Sb Se Sb Sb Se Sb Se Se Se Se Sb Se Sb Sb Se Sb Se Se Se Se Sb Se Sb Sb Se Sb Se Se Se Se Sb Se Sb Sb Se Sb Se Se Se Se Sb Se Sb Sb Se Sb Se Se Se Se Sb Se Sb Sb Se Sb Se Se Se Se Sb Se Sb Sb Se Sb Se Se Se Se Sb Se Sb Sb Se Sb Se Se Se Se Sb Se Sb Sb Se Sb Se Se Se Se Sb Se Sb Sb Se Sb Se Se", "substrate_atoms": 140, "positions_from_the_learned_potential_A": [[-10.94, 10.83, 7.3], [-9.12, 12.64, 7.12], [-10.94, 14.46, 7.3], [-9.12, 9.01, 7.12], [-9.12, 12.64, 9.73], [-10.94, 14.46, 9.82], [-9.12, 9.02, 9.73], [-10.94, 10.83, 9.82], [-10.94, 14.46, 12.39], [-9.12, 9.01, 12.39], [-10.94, 10.83, 12.39], [-9.12, 12.64, 12.39], [-9.12, 9.03, 14.96], [-10.94, 10.84, 14.96], [-9.12, 12.66, 14.96], [-10.94, 14.48, 14.96], [-10.94, 10.86, 17.54], [-9.12, 12.68, 17.54], [-10.94, 14.49, 17.54], [-9.12, 9.05, 17.54], [-9.13, 12.66, 20.16], [-10.94, 14.48, 20.11], [-9.13, 9.05, 20.2], [-10.94, 10.85, 20.12], [-10.94, 7.21, 22.6], [-9.1, 9.0, 22.81], [-10.96, 10.85, 22.75], [-9.07, 12.61, 22.69], [-7.29, 10.83, 7.3], [-9.12, 5.38, 7.12], [-10.94, 7.2, 7.3], [-5.47, 9.01, 7.12], [-9.12, 5.38, 9.73], [-10.94, 7.2, 9.82], [-5.47, 9.02, 9.73], [-7.29, 10.83, 9.82], [-10.94, 7.2, 12.39], [-5.47, 9.01, 12.39], [-7.29, 10.83, 12.39], [-9.12, 5.38, 12.39], [-5.47, 9.03, 14.96], [-7.29, 10.84, 14.96], [-9.12, 5.4, 14.96], [-10.94, 7.21, 14.96], [-7.29, 10.86, 17.54], [-9.12, 5.41, 17.54], [-10.94, 7.23, 17.54], [-5.47, 9.05, 17.54], [-9.12, 5.41, 20.19], [-10.93, 7.21, 20.09], [-5.46, 9.04, 20.19], [-7.27, 10.84, 20.1], [-7.31, 7.23, 22.62], [-5.46, 9.05, 22.86], [-7.29, 10.84, 22.61], [-9.11, 5.4, 22.83], [-3.65, 10.83, 7.3], [-5.47, 5.38, 7.12], [-7.29, 7.2, 7.3], [-1.82, 9.01, 7.12], [-5.47, 5.38, 9.73], [-7.29, 7.2, 9.82], [-1.82, 9.02, 9.73], [-3.65, 10.83, 9.82], [-7.29, 7.2, 12.39], [-1.82, 9.01, 12.39], [-3.65, 10.83, 12.39], [-5.47, 5.38, 12.39], [-1.82, 9.03, 14.96], [-3.65, 10.84, 14.96], [-5.47, 5.4, 14.96], [-7.29, 7.21, 14.96], [-3.65, 10.86, 17.54], [-5.47, 5.41, 17.54], [-7.29, 7.23, 17.54], [-1.82, 9.05, 17.54], [-5.46, 5.43, 20.19], [-7.29, 7.23, 20.11], [-1.8, 9.06, 20.18], [-3.65, 10.86, 20.1], [-3.62, 7.27, 22.65], [-1.81, 9.1, 22.75], [-3.65, 10.88, 22.6], [-5.49, 5.45, 22.79], [-0.0, 3.57, 7.3], [1.82, 5.38, 7.12], [-0.0, 7.2, 7.3], [-12.76, 9.01, 7.12], [1.82, 5.38, 9.73], [-0.0, 7.2, 9.82], [-12.76, 9.02, 9.73], [-0.0, 3.57, 9.82], [0.0, 7.2, 12.39], [-12.76, 9.01, 12.39], [0.0, 3.57, 12.39], [1.82, 5.38, 12.39], [-12.76, 9.03, 14.96], [0.0, 3.58, 14.96], [1.82, 5.4, 14.96], [0.0, 7.21, 14.96], [0.0, 3.6, 17.54], [1.82, 5.41, 17.54], [-0.0, 7.23, 17.54], [-12.76, 9.05, 17.54], [1.83, 5.41, 20.19], [-0.01, 7.23, 20.12], [-12.77, 9.05, 20.16], [-0.01, 3.61, 20.13], [-10.93, 14.48, 22.7], [-12.76, 9.04, 22.68], [-0.01, 3.61, 22.72], [1.82, 5.41, 22.75], [-3.65, 3.57, 7.3], [-1.82, 5.38, 7.12], [-3.65, 7.2, 7.3], [-1.82, 1.75, 7.12], [-1.82, 5.38, 9.73], [-3.65, 7.2, 9.82], [-1.82, 1.75, 9.73], [-3.65, 3.57, 9.82], [-3.65, 7.2, 12.39], [-1.82, 1.75, 12.39], [-3.65, 3.57, 12.39], [-1.82, 5.38, 12.39], [-1.82, 1.77, 14.96], [-3.65, 3.58, 14.96], [-1.82, 5.4, 14.96], [-3.65, 7.21, 14.96], [-3.65, 3.6, 17.54], [-1.82, 5.41, 17.54], [-3.65, 7.23, 17.54], [-1.82, 1.78, 17.54], [-1.81, 5.42, 20.2], [-3.65, 7.25, 20.12], [-1.82, 1.78, 20.19], [-3.64, 3.62, 20.12], [0.02, 7.23, 22.7], [-1.84, 1.78, 22.74], [-3.64, 3.64, 22.66], [-1.85, 5.46, 22.8], [-1.59, 7.96, 50.48], [-1.54, 1.12, 49.25], [-3.88, 2.29, 48.85], [-13.04, 6.85, 48.9], [-8.83, 11.55, 48.41], [1.86, 6.23, 47.45], [-9.44, 5.05, 47.41], [-4.84, 9.56, 46.8], [-0.27, 7.29, 46.45], [-5.99, 3.32, 46.05], [-9.23, 11.76, 45.82], [-0.33, 0.51, 45.26], [-10.34, 5.51, 45.04], [-5.74, 10.01, 44.42], [-2.53, 1.58, 44.4], [-6.45, 3.56, 43.41], [-2.15, 8.22, 43.24], [-11.41, 12.85, 42.93], [0.8, 6.76, 42.57], [-8.63, 11.45, 42.31], [-14.11, 7.38, 41.16], [-8.96, 4.81, 40.91], [-11.33, 5.98, 40.55], [-6.01, 3.35, 40.23], [-1.7, 8.02, 40.06], [-5.62, 10.0, 39.08], [-2.41, 1.56, 39.06], [2.21, 6.08, 38.47], [-7.81, 11.05, 38.18], [-13.54, 7.08, 37.69], [-2.14, 8.23, 37.41], [-7.86, 4.26, 36.94], [-3.29, 1.99, 36.65], [1.33, 6.49, 36.06], [-10.05, 5.32, 36.04], [-13.96, 7.3, 35.05], [-9.66, 11.96, 34.88], [-4.34, 9.33, 34.57], [-6.71, 10.5, 34.22], [-1.56, 7.93, 33.96], [-7.04, 3.86, 32.8], [-1.89, 1.29, 32.55], [-4.26, 2.46, 32.19], [-13.52, 7.09, 31.87], [-9.22, 11.76, 31.7], [1.45, 6.48, 30.73], [-9.85, 5.18, 30.58], [-5.3, 9.68, 29.96], [-0.71, 7.58, 29.71], [-6.4, 3.42, 29.18], [-9.57, 11.87, 29.02], [-0.77, 0.81, 28.73], [-10.71, 5.6, 28.18], [-6.15, 10.15, 27.56], [-3.0, 1.76, 27.84], [-6.75, 3.58, 26.59], [-2.57, 8.24, 26.17], [-11.56, 12.97, 26.78], [0.73, 6.88, 25.83], [-13.49, 7.09, 25.34], [-3.42, 4.33, 50.48], [0.28, 4.75, 49.25], [-2.06, 5.92, 48.85], [-11.22, 10.48, 48.9], [-10.65, 7.92, 48.41], [0.04, 2.6, 47.45], [-7.62, 8.68, 47.41], [-6.66, 5.93, 46.8], [-2.09, 3.66, 46.45], [-4.17, 6.95, 46.05], [-11.06, 8.13, 45.82], [1.49, 4.14, 45.26], [-8.52, 9.14, 45.04], [-7.56, 6.38, 44.42], [-0.71, 5.21, 44.4], [-4.63, 7.19, 43.41], [-3.98, 4.59, 43.24], [-13.24, 9.22, 42.93], [-1.02, 3.13, 42.57], [-10.46, 7.82, 42.31], [-12.29, 11.01, 41.16], [-7.13, 8.44, 40.91], [-9.5, 9.61, 40.55], [-4.18, 6.98, 40.23], [-3.53, 4.39, 40.06], [-7.45, 6.37, 39.08], [-0.59, 5.2, 39.06], [0.39, 2.45, 38.47], [-9.63, 7.42, 38.18], [-11.71, 10.72, 37.69], [-3.96, 4.6, 37.41], [-6.04, 7.9, 36.94], [-1.47, 5.62, 36.65], [-0.49, 2.86, 36.06], [-8.22, 8.95, 36.04], [-12.14, 10.93, 35.05], [-11.49, 8.33, 34.88], [-6.17, 5.7, 34.57], [-8.54, 6.87, 34.22], [-3.38, 4.3, 33.96], [-5.21, 7.49, 32.8], [-0.06, 4.92, 32.55], [-2.43, 6.09, 32.19], [-11.7, 10.72, 31.87], [-11.04, 8.13, 31.7], [-0.37, 2.85, 30.73], [-8.02, 8.81, 30.57], [-7.12, 6.08, 29.98], [-2.57, 3.89, 29.81], [-4.59, 7.05, 29.2], [-11.39, 8.24, 29.03], [1.03, 4.4, 28.73], [-8.97, 9.27, 28.18], [-8.0, 6.49, 27.57], [-0.94, 5.35, 27.29], [-4.95, 7.17, 26.59], [-4.29, 4.6, 26.24], [-13.36, 9.38, 26.72], [-0.85, 3.28, 25.62], [-11.21, 10.61, 25.57]], "relaxed_positions_A": [[-10.94, 10.83, 7.3], [-9.12, 12.64, 7.12], [-10.94, 14.46, 7.3], [-9.12, 9.01, 7.12], [-9.12, 12.64, 9.73], [-10.94, 14.46, 9.82], [-9.12, 9.02, 9.73], [-10.94, 10.83, 9.82], [-10.94, 14.46, 12.39], [-9.12, 9.01, 12.39], [-10.94, 10.83, 12.39], [-9.12, 12.64, 12.39], [-9.12, 9.03, 14.96], [-10.94, 10.84, 14.96], [-9.12, 12.66, 14.96], [-10.94, 14.48, 14.96], [-10.94, 10.86, 17.54], [-9.12, 12.68, 17.54], [-10.94, 14.49, 17.54], [-9.12, 9.05, 17.54], [-9.13, 12.63, 20.15], [-10.94, 14.47, 20.12], [-9.13, 9.02, 20.2], [-10.93, 10.83, 20.12], [-10.94, 7.25, 22.55], [-9.09, 9.01, 22.8], [-10.96, 10.88, 22.71], [-9.06, 12.61, 22.67], [-7.29, 10.83, 7.3], [-9.12, 5.38, 7.12], [-10.94, 7.2, 7.3], [-5.47, 9.01, 7.12], [-9.12, 5.38, 9.73], [-10.94, 7.2, 9.82], [-5.47, 9.02, 9.73], [-7.29, 10.83, 9.82], [-10.94, 7.2, 12.39], [-5.47, 9.01, 12.39], [-7.29, 10.83, 12.39], [-9.12, 5.38, 12.39], [-5.47, 9.03, 14.96], [-7.29, 10.84, 14.96], [-9.12, 5.4, 14.96], [-10.94, 7.21, 14.96], [-7.29, 10.86, 17.54], [-9.12, 5.41, 17.54], [-10.94, 7.23, 17.54], [-5.47, 9.05, 17.54], [-9.12, 5.38, 20.2], [-10.92, 7.2, 20.09], [-5.46, 9.01, 20.19], [-7.27, 10.82, 20.09], [-7.3, 7.26, 22.57], [-5.44, 9.06, 22.85], [-7.28, 10.86, 22.57], [-9.11, 5.41, 22.82], [-3.65, 10.83, 7.3], [-5.47, 5.38, 7.12], [-7.29, 7.2, 7.3], [-1.82, 9.01, 7.12], [-5.47, 5.38, 9.73], [-7.29, 7.2, 9.82], [-1.82, 9.02, 9.73], [-3.65, 10.83, 9.82], [-7.29, 7.2, 12.39], [-1.82, 9.01, 12.39], [-3.65, 10.83, 12.39], [-5.47, 5.38, 12.39], [-1.82, 9.03, 14.96], [-3.65, 10.84, 14.96], [-5.47, 5.4, 14.96], [-7.29, 7.21, 14.96], [-3.65, 10.86, 17.54], [-5.47, 5.41, 17.54], [-7.29, 7.23, 17.54], [-1.82, 9.05, 17.54], [-5.47, 5.4, 20.19], [-7.29, 7.22, 20.1], [-1.8, 9.03, 20.18], [-3.65, 10.85, 20.1], [-3.62, 7.31, 22.59], [-1.8, 9.12, 22.74], [-3.65, 10.92, 22.56], [-5.5, 5.46, 22.77], [-0.0, 3.57, 7.3], [1.82, 5.38, 7.12], [-0.0, 7.2, 7.3], [-12.76, 9.01, 7.12], [1.82, 5.38, 9.73], [-0.0, 7.2, 9.82], [-12.76, 9.02, 9.73], [-0.0, 3.57, 9.82], [0.0, 7.2, 12.39], [-12.76, 9.01, 12.39], [0.0, 3.57, 12.39], [1.82, 5.38, 12.39], [-12.76, 9.03, 14.96], [0.0, 3.58, 14.96], [1.82, 5.4, 14.96], [0.0, 7.21, 14.96], [0.0, 3.6, 17.54], [1.82, 5.41, 17.54], [0.0, 7.23, 17.54], [-12.76, 9.05, 17.54], [1.83, 5.39, 20.19], [-0.01, 7.22, 20.11], [-12.77, 9.03, 20.15], [-0.01, 3.6, 20.13], [-10.93, 14.52, 22.67], [-12.75, 9.05, 22.66], [-0.01, 3.64, 22.67], [1.81, 5.43, 22.73], [-3.65, 3.57, 7.3], [-1.82, 5.38, 7.12], [-3.65, 7.2, 7.3], [-1.82, 1.75, 7.12], [-1.82, 5.38, 9.73], [-3.65, 7.2, 9.82], [-1.82, 1.75, 9.73], [-3.65, 3.57, 9.82], [-3.65, 7.2, 12.39], [-1.82, 1.75, 12.39], [-3.65, 3.57, 12.39], [-1.82, 5.38, 12.39], [-1.82, 1.77, 14.96], [-3.65, 3.58, 14.96], [-1.82, 5.4, 14.96], [-3.65, 7.21, 14.96], [-3.65, 3.6, 17.54], [-1.82, 5.41, 17.54], [-3.65, 7.23, 17.54], [-1.82, 1.78, 17.54], [-1.81, 5.4, 20.2], [-3.65, 7.23, 20.11], [-1.81, 1.76, 20.18], [-3.64, 3.61, 20.11], [0.01, 7.27, 22.64], [-1.84, 1.79, 22.73], [-3.65, 3.67, 22.6], [-1.86, 5.47, 22.8], [-1.59, 7.97, 50.47], [-1.54, 1.12, 49.24], [-3.88, 2.29, 48.84], [-13.04, 6.85, 48.89], [-8.83, 11.56, 48.39], [1.86, 6.23, 47.43], [-9.44, 5.05, 47.4], [-4.83, 9.56, 46.79], [-0.27, 7.3, 46.43], [-5.99, 3.32, 46.04], [-9.23, 11.77, 45.81], [-0.33, 0.51, 45.25], [-10.34, 5.52, 45.03], [-5.74, 10.01, 44.4], [-2.53, 1.59, 44.38], [-6.45, 3.56, 43.4], [-2.15, 8.22, 43.23], [-11.41, 12.85, 42.92], [0.8, 6.76, 42.56], [-8.63, 11.45, 42.3], [-14.11, 7.38, 41.15], [-8.95, 4.81, 40.9], [-11.32, 5.98, 40.53], [-6.0, 3.35, 40.21], [-1.7, 8.02, 40.04], [-5.62, 10.0, 39.07], [-2.41, 1.57, 39.05], [2.21, 6.08, 38.46], [-7.81, 11.05, 38.16], [-13.54, 7.09, 37.68], [-2.14, 8.23, 37.4], [-7.86, 4.27, 36.93], [-3.29, 1.99, 36.64], [1.33, 6.49, 36.05], [-10.04, 5.33, 36.03], [-13.96, 7.3, 35.04], [-9.66, 11.97, 34.87], [-4.34, 9.33, 34.56], [-6.71, 10.5, 34.2], [-1.56, 7.93, 33.94], [-7.03, 3.86, 32.79], [-1.88, 1.29, 32.54], [-4.25, 2.46, 32.18], [-13.52, 7.1, 31.86], [-9.21, 11.76, 31.69], [1.45, 6.48, 30.71], [-9.86, 5.18, 30.58], [-5.28, 9.69, 29.94], [-0.71, 7.57, 29.71], [-6.39, 3.43, 29.13], [-9.6, 11.89, 29.03], [-0.75, 0.79, 28.73], [-10.73, 5.62, 28.18], [-6.17, 10.16, 27.56], [-2.97, 1.75, 27.8], [-6.75, 3.58, 26.53], [-2.54, 8.25, 26.18], [-11.55, 12.96, 26.73], [0.73, 6.87, 25.82], [-13.49, 7.09, 25.26], [-3.42, 4.34, 50.47], [0.28, 4.75, 49.24], [-2.05, 5.92, 48.84], [-11.21, 10.48, 48.89], [-10.65, 7.93, 48.39], [0.04, 2.6, 47.43], [-7.62, 8.68, 47.4], [-6.66, 5.93, 46.79], [-2.09, 3.66, 46.43], [-4.17, 6.95, 46.04], [-11.05, 8.14, 45.81], [1.5, 4.14, 45.25], [-8.51, 9.15, 45.03], [-7.56, 6.38, 44.4], [-0.71, 5.22, 44.38], [-4.63, 7.19, 43.4], [-3.97, 4.59, 43.23], [-13.24, 9.22, 42.92], [-1.02, 3.13, 42.56], [-10.45, 7.82, 42.3], [-12.28, 11.01, 41.15], [-7.13, 8.44, 40.9], [-9.5, 9.61, 40.53], [-4.18, 6.99, 40.21], [-3.52, 4.39, 40.04], [-7.44, 6.37, 39.07], [-0.59, 5.2, 39.05], [0.39, 2.45, 38.46], [-9.63, 7.42, 38.16], [-11.71, 10.72, 37.68], [-3.96, 4.6, 37.4], [-6.04, 7.9, 36.93], [-1.47, 5.62, 36.64], [-0.49, 2.86, 36.05], [-8.22, 8.96, 36.03], [-12.14, 10.93, 35.04], [-11.49, 8.33, 34.87], [-6.16, 5.7, 34.56], [-8.53, 6.87, 34.2], [-3.38, 4.3, 33.94], [-5.21, 7.49, 32.79], [-0.06, 4.92, 32.54], [-2.43, 6.09, 32.18], [-11.69, 10.73, 31.86], [-11.04, 8.13, 31.69], [-0.37, 2.85, 30.71], [-8.03, 8.82, 30.58], [-7.11, 6.08, 29.96], [-2.56, 3.89, 29.8], [-4.58, 7.06, 29.16], [-11.43, 8.25, 29.04], [1.04, 4.39, 28.73], [-8.98, 9.29, 28.19], [-8.01, 6.51, 27.57], [-0.92, 5.34, 27.3], [-4.94, 7.18, 26.55], [-4.28, 4.61, 26.24], [-13.36, 9.36, 26.68], [-0.88, 3.27, 25.61], [-11.23, 10.61, 25.49]], "largest_force_eV_per_A": 0.064}, "notes_on_the_results": {"warnings": ["In r²SCAN's narrower gaps the two crystals' bands overlap, so charge that passes between them may make the offsets too small.", "The joined cell has rearranged, moving an atom of Se in Sb₂Se₃ by 1.9 Å, and another search could end elsewhere."]}, "run_times": ["structure search with the learned potential PET-MAD and D3 (260 atoms): 434 s on 16 vCPUs (AMD EPYC).", "r²SCAN+rVV10 potentials and edges of a bulk crystal in our DFT code, 2 runs (4 to 20 atoms): 8 to 27 s each on 16 vCPUs (AMD EPYC).", "HSE06 band edges of a bulk crystal in our DFT code, 2 runs (4 to 20 atoms): 10 to 43 s each on 16 vCPUs (AMD EPYC, Intel Xeon).", "r²SCAN+rVV10 relaxation of a slab in our DFT code (260 atoms): 2,517 s on 60 vCPUs (Intel Xeon).", "r²SCAN+rVV10 single point of a slab in our DFT code (260 atoms): 735 s on 60 vCPUs (Intel Xeon).", "r²SCAN+rVV10 relaxation of a slab in our DFT code, 2 runs (120 to 140 atoms): 227 to 485 s each on 16 vCPUs (Intel Xeon).", "r²SCAN+rVV10 single point of a slab in our DFT code, 2 runs (120 to 140 atoms): 207 to 259 s each on 16 vCPUs (Intel Xeon)."]}